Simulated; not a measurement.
{"formula": "Ba2Rh3O9", "space_group": "I23", "property": "plasma frequency and Fermi velocity", "method": {"name": "r²SCAN", "program": "The DFT code and BoltzTraP2 26.3.1", "known_error": "In our tests on 28 metals, its plasma frequencies missed the measured ones by 13% in the median and were mostly too high, most of all in the magnets Fe and FeSn, at 1.7 and 2.6 times the measured."}, "notes": ["BoltzTraP2 interpolated the bands from 213 irreducible k-points. The sums over the Fermi surface are at 300 K, without spin–orbit coupling. The plasma frequency is Drude's, unscreened. All electrons are taken to have one mean free path λ, which isn't calculated. Correlations that make electrons heavier are left out.", "These are the figures of the magnetic order that is given, and can change much with that order.", "The remaining notes are on the crystal's structure and ground state.", "Without a U, r²SCAN can turn an insulating oxide or halide with moments into a metal.", "r²SCAN can give a metal moments that are too large, or that the real one lacks, and can choose the wrong order."], "caution": "The crystal's structure or ground state is in some doubt; see the notes after the results.", "values": {"plasma_frequency_eV": 1.06, "rms_fermi_velocity_1e5_m_per_s": 1.25, "resistivity_times_mean_free_path_1e-16_ohm_m2": 61.4, "spin_polarisation_of_current_percent": -100}, "structure": {"cell": {"a": 9.4}, "sites": [["Ba", "8c", 0.188, 0.188, 0.188], ["Rh", "12e", 0.342, 0.5, 0], ["O", "12d", 0.3643, 0, 0], ["O", "24f", 0.0219, 0.3401, 0.7099]], "relaxed_in": "r²SCAN", "starting_structure": "a guess, made by putting other elements into another crystal's structure, and relaxing or resizing it with learned potentials"}, "ground_state": {"method": "r²SCAN", "program": "dft", "energy_above_hull_meV_per_atom": 10, "magnetic_order": "ferromagnetic", "kind_of_order_is_decided_in_this_method": false}, "notes_on_the_results": {"notes": ["The mean plasma frequency is 0.01 eV for the majority spin and 1.06 eV for the minority spin, which add in squares. In these sums the two spins have 0.00 and 0.41 states per eV and atom. With one relaxation time, the current's spin polarisation is 100%, in favour of the minority spin.", "The remaining notes are on the crystal's structure and ground state.", "The magnetic order is undecided, since the lowest states are too close to rank with confidence.", "The ground state leaves out spin–orbit coupling, which is strong on Rh, and can change or remove the moments, and with them the order and any gap."]}, "run_times": {"this_property": ["r²SCAN single point with band energies, 7 runs (28 atoms, 6×6×6 k-mesh, spin-polarised): from 31 s (bands at 18 k-points) to 3.5 min (bands at 320 k-points) on 16 vCPUs, summing to 15 min.", "BoltzTraP2, band interpolation and Boltzmann transport, 4 runs (28 atoms): from 5 s (17 bands, 18 irreducible k-points) to 5 s (20 bands, 213 irreducible k-points) on 4 vCPUs (AMD EPYC), summing to 20 s.", "Together these used 4.0 vCPU-hours."]}}